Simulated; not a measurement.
{"series": "The slip by [0 0 1] on (1 1 0) in B2 IrAl, by normal strain", "what_changes": "the normal strain", "about": "These values are gathered from the members' own records, and the series may have further members that aren't given here. A pair of members is compared in the methods that have both. The methods disagree on it if two put it in opposite orders, each by more than any stated margin, and it's otherwise too close to tell if one is within that margin. Signs are counted likewise. A percentage is null where the mean size is within the margin. Agreement between methods doesn't show that they're right.", "quantities": [{"quantity": "the highest energy on the straight path, in mJ/m²", "methods_and_checks": [{"for": ["−3% of normal strain", "+3% of normal strain"], "about": "r²SCAN relaxed a member in the DFT code, with plane waves and PAW, and any other functional is a single point on that structure, scaled to its own volume but for HSE06 and TASK. The strain lies along the normal, with the plane's lattice held. Every functional's energy is at r²SCAN's constant normal stress, and counts the work done against that, which is most of the strain's effect, so their agreement on it says little. The energy of slip hasn't been checked against measurements. The effect of strain or of carriers hasn't been checked against measurements."}, {"for": ["none"], "about": "r²SCAN relaxed a member in the DFT code, with plane waves and PAW, and any other functional is a single point on that structure, scaled to its own volume but for HSE06 and TASK. The energy of slip hasn't been checked against measurements."}], "members": [{"member": "−3% of normal strain", "note": "The free path has a cusp or a jump between two of its points, so its true top may lie between them.", "r2SCAN": 2533.0, "PBEsol": 2441.0, "RPBE": 2200.0, "LDA": 2456.0}, {"member": "none", "note": "The free path has a cusp or a jump between two of its points, so its true top may lie between them.", "r2SCAN": 1998.0, "PBEsol": 1861.0, "RPBE": 1620.0, "LDA": 1866.0}, {"member": "+3% of normal strain", "r2SCAN": 1342.0, "PBEsol": 1197.0, "RPBE": 920.0, "LDA": 1199.0}], "agreement": {"margin": 5.0, "all methods": {"on_each_member's_sign": {"agree": 3, "disagree": 0}, "on_each_pair's_order": {"agree": 3, "disagree": 0}}, "PBEsol against r2SCAN": {"on_each_member's_sign": {"agree": 3, "disagree": 0}, "on_each_pair's_order": {"agree": 3, "disagree": 0}, "mean_difference": -125.0, "mean_absolute_difference_as_percent_of_the_mean_size": 6.4, "mean_absolute_difference_in_changes_between_members_as_percent_of_their_mean_size": 4.5}, "RPBE against r2SCAN": {"on_each_member's_sign": {"agree": 3, "disagree": 0}, "on_each_pair's_order": {"agree": 3, "disagree": 0}, "mean_difference": -378.0, "mean_absolute_difference_as_percent_of_the_mean_size": 19.3, "mean_absolute_difference_in_changes_between_members_as_percent_of_their_mean_size": 7.5}, "LDA against r2SCAN": {"on_each_member's_sign": {"agree": 3, "disagree": 0}, "on_each_pair's_order": {"agree": 3, "disagree": 0}, "mean_difference": -117.0, "mean_absolute_difference_as_percent_of_the_mean_size": 6.0, "mean_absolute_difference_in_changes_between_members_as_percent_of_their_mean_size": 5.5}}}, {"quantity": "the highest energy on the path that relaxes sideways, in mJ/m²", "methods_and_checks": [{"for": ["−3% of normal strain", "+3% of normal strain"], "about": "r²SCAN relaxed a member in the DFT code, with plane waves and PAW, and any other functional is a single point on that structure, scaled to its own volume but for HSE06 and TASK. The strain lies along the normal, with the plane's lattice held. Every functional's energy is at r²SCAN's constant normal stress, and counts the work done against that, which is most of the strain's effect, so their agreement on it says little. The energy of slip hasn't been checked against measurements. The effect of strain or of carriers hasn't been checked against measurements."}, {"for": ["none"], "about": "r²SCAN relaxed a member in the DFT code, with plane waves and PAW, and any other functional is a single point on that structure, scaled to its own volume but for HSE06 and TASK. The energy of slip hasn't been checked against measurements."}], "members": [{"member": "−3% of normal strain", "note": "The free path has a cusp or a jump between two of its points, so its true top may lie between them.", "r2SCAN": 1191.0, "PBEsol": 1119.0, "RPBE": 1013.0, "LDA": 1116.0}, {"member": "none", "note": "The free path has a cusp or a jump between two of its points, so its true top may lie between them.", "r2SCAN": 854.0, "PBEsol": 778.0, "RPBE": 663.0, "LDA": 774.0}, {"member": "+3% of normal strain", "r2SCAN": 551.0, "PBEsol": 486.0, "RPBE": 363.0, "LDA": 481.0}], "agreement": {"margin": 5.0, "all methods": {"on_each_member's_sign": {"agree": 3, "disagree": 0}, "on_each_pair's_order": {"agree": 3, "disagree": 0}}, "PBEsol against r2SCAN": {"on_each_member's_sign": {"agree": 3, "disagree": 0}, "on_each_pair's_order": {"agree": 3, "disagree": 0}, "mean_difference": -71.0, "mean_absolute_difference_as_percent_of_the_mean_size": 8.2, "mean_absolute_difference_in_changes_between_members_as_percent_of_their_mean_size": 1.7}, "RPBE against r2SCAN": {"on_each_member's_sign": {"agree": 3, "disagree": 0}, "on_each_pair's_order": {"agree": 3, "disagree": 0}, "mean_difference": -186.0, "mean_absolute_difference_as_percent_of_the_mean_size": 21.5, "mean_absolute_difference_in_changes_between_members_as_percent_of_their_mean_size": 2.0}, "LDA against r2SCAN": {"on_each_member's_sign": {"agree": 3, "disagree": 0}, "on_each_pair's_order": {"agree": 3, "disagree": 0}, "mean_difference": -75.0, "mean_absolute_difference_as_percent_of_the_mean_size": 8.7, "mean_absolute_difference_in_changes_between_members_as_percent_of_their_mean_size": 1.6}}}]}